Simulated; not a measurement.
{"property": "segregation of a dopant, solute or vacancy to a planar fault", "host": "GaSb", "host_structure": "zinc-blende", "fault": "antiphase boundary on (1 1 0)", "guest": "interstitial Cu, at a charge of +1", "series": ["Interstitials at the antiphase boundary on (1 1 0) in zinc-blende GaSb"], "definition": "A segregation energy is that of the cell with the guest at a site, less that with it at the reference, 7.6 Å from the fault's middle. A negative one means that the fault binds the guest. The two elements change places across the boundary, so that as built like atoms bond, as many of each. The cell has a uniform background of opposite charge, and no free carriers. The record is for this charge alone, which needn't be the stable one.", "method": "r²SCAN in VASP 6.6.1, with plane waves and PAW, in a fixed periodic cell of 128 sites, in which the faults lie 17 Å apart and the guest 10.6 Å from its images. The learned potential PET-MAD, which knows no charge, relaxed 30 starts, in the empty spheres and bonds near the fault and far from it. r²SCAN relaxed every atom from 24 starts, among them the potential's lowest forms, shaken and without symmetry. It took the PAW files Sb_GW, Ga and Cu, and our own optimiser moved the atoms. Any Bader charges are critic2's, on VASP's grid, and any moments are within the PAW spheres. The plane waves had a cutoff of 370 eV, with Gaussian smearing of 0.01 eV, and energies are taken to zero width. The k-mesh was 2×2×1, shifted off Γ. Each final structure was run with and without spin, unless it had closed shells and a gap of over 0.4 eV, and the lower state kept. HSE06 and PBEsol repeated the main sites as single points on r²SCAN's structures, at 370 and 370 eV. The structures were scaled by 0.999 for PBEsol, which brings the pure host to that functional's own volume. HSE06 began from r²SCAN's spin, at the one k-point (¼, ¼, ¼) and with a coarser grid for the orbitals, and its energies add r²SCAN's change from those to its own mesh and grid. There is no spin–orbit coupling, and no vibration or temperature. Neighbours are listed out to 3.24 Å, or to 1.22 times the nearest one's distance if that is more. The clean fault's and the perfect crystal's values are from smaller cells, with their own meshes and cutoffs. VASP's warning BRMIX is harmless where it comes from starting a charged cell with neutral atoms' densities.", "known_errors": "No segregation energy has been checked against a measurement. Wider or longer cells moved ten guests' energies by 0.003 eV (3%) on average, and at most by 0.019. A search with about three times the starts, and harder shakes, changed one of 32 cases drawn at random by over 0.01 eV: an interstitial H, by 0.08. None of those guests had a lone pair. Any checks and tests that are quoted were made in another program, our DFT code, on like cells. On 33 cases in semiconductors, the two programs' segregation energies differed on average by 0.005 eV (2%) in r²SCAN and 0.004 (2%) in HSE06, and at most by 0.04 of 1.5 eV.", "segregation_energy_on_the_lowest_site_found_in_the_fault's_own_layers_eV": {"r2SCAN": -0.067, "HSE06": -0.071, "PBEsol": -0.06}, "agreement": "The methods agree on the sign. They span 0.011, or 17% of their mean size.", "sites": [{"height_ang": -0.01, "segregation_energy_eV": {"r2SCAN": -0.042}, "r2SCAN": {"neighbours_ang": "3 Ga at 2.534, 1 Ga at 2.539, 2 Sb at 2.651", "bader_charge_e": 0.1, "gap_on_a_mesh_that_misses_the_band_edges_eV": 0.87}}, {"height_ang": -0.01, "segregation_energy_eV": {"r2SCAN": -0.03}, "r2SCAN": {"neighbours_ang": "2 Ga at 2.609, 4 Sb at 2.660", "bader_charge_e": 0.1, "gap_on_a_mesh_that_misses_the_band_edges_eV": 0.9}}, {"height_ang": 1.07, "segregation_energy_eV": {"r2SCAN": -0.043}, "r2SCAN": {"neighbours_ang": "2 Ga at 2.517, 1 Ga at 2.618, 1 Sb at 2.646, 1 Sb at 2.670, 1 Sb at 2.696", "bader_charge_e": 0.1, "gap_on_a_mesh_that_misses_the_band_edges_eV": 0.93}}, {"height_ang": 2.03, "segregation_energy_eV": {"r2SCAN": 0.069}, "r2SCAN": {"neighbours_ang": "1 Ga at 2.527, 1 Ga at 2.591, 1 Ga at 2.597, 1 Sb at 2.626, 1 Sb at 2.631, 1 Sb at 2.653", "bader_charge_e": 0.1, "gap_on_a_mesh_that_misses_the_band_edges_eV": 0.83}}, {"height_ang": -2.24, "segregation_energy_eV": {"r2SCAN": -0.067, "HSE06": -0.071, "PBEsol": -0.06}, "r2SCAN": {"neighbours_ang": "2 Ga at 2.615, 1 Ga at 2.623, 2 Sb at 2.627, 1 Sb at 2.680", "bader_charge_e": 0.1, "gap_on_a_mesh_that_misses_the_band_edges_eV": 0.9}}, {"height_ang": -3.26, "segregation_energy_eV": {"r2SCAN": 0.008}, "r2SCAN": {"neighbours_ang": "1 Ga at 2.576, 1 Ga at 2.614, 1 Sb at 2.623, 1 Ga at 2.626, 1 Sb at 2.659, 1 Sb at 2.671", "bader_charge_e": 0.1, "gap_on_a_mesh_that_misses_the_band_edges_eV": 0.87}}, {"height_ang": -4.28, "segregation_energy_eV": {"r2SCAN": -0.018}, "r2SCAN": {"neighbours_ang": "1 Ga at 2.576, 1 Ga at 2.581, 1 Ga at 2.599, 3 Sb at 2.642", "bader_charge_e": 0.1, "gap_on_a_mesh_that_misses_the_band_edges_eV": 0.94}}, {"height_ang": 4.4, "segregation_energy_eV": {"r2SCAN": 0.031}, "r2SCAN": {"neighbours_ang": "1 Ga at 2.570, 2 Ga at 2.579, 3 Sb at 2.636", "bader_charge_e": 0.1, "gap_on_a_mesh_that_misses_the_band_edges_eV": 0.9}}, {"height_ang": -5.36, "segregation_energy_eV": {"r2SCAN": 0.186}, "r2SCAN": {"neighbours_ang": "1 Sb at 2.655, 2 Sb at 2.712, 1 Sb at 2.763, 1 Ga at 2.978, 1 Ga at 2.989, 1 Ga at 3.068, 1 Ga at 3.108, 2 Ga at 3.183", "bader_charge_e": 0.2, "gap_on_a_mesh_that_misses_the_band_edges_eV": 0.8}}, {"height_ang": -5.43, "segregation_energy_eV": {"r2SCAN": -0.013}, "r2SCAN": {"neighbours_ang": "1 Ga at 2.581, 2 Ga at 2.590, 2 Sb at 2.633, 1 Sb at 2.641", "bader_charge_e": 0.1, "gap_on_a_mesh_that_misses_the_band_edges_eV": 1.0}}, {"height_ang": -6.55, "segregation_energy_eV": {"r2SCAN": 0.008}, "r2SCAN": {"neighbours_ang": "3 Ga at 2.584, 2 Sb at 2.635, 1 Sb at 2.642", "bader_charge_e": 0.1, "gap_on_a_mesh_that_misses_the_band_edges_eV": 0.99}}, {"height_ang": -7.59, "segregation_energy_eV": {"r2SCAN": 0.218}, "r2SCAN": {"neighbours_ang": "1 Sb at 2.677, 2 Sb at 2.708, 1 Sb at 2.725, 1 Ga at 3.046, 1 Ga at 3.058, 1 Ga at 3.079, 1 Ga at 3.085, 1 Ga at 3.123, 1 Ga at 3.135", "bader_charge_e": 0.2, "gap_on_a_mesh_that_misses_the_band_edges_eV": 0.79}}, {"height_ang": 7.6, "role": "the reference", "stands_at_eV": 0.0, "r2SCAN": {"neighbours_ang": "1 Ga at 2.579, 2 Ga at 2.592, 2 Sb at 2.635, 1 Sb at 2.644", "bader_charge_e": 0.1, "gap_on_a_mesh_that_misses_the_band_edges_eV": 1.0}}, {"height_ang": -8.65, "segregation_energy_eV": {"r2SCAN": 0.015}, "r2SCAN": {"neighbours_ang": "1 Ga at 2.578, 2 Ga at 2.592, 2 Sb at 2.631, 1 Sb at 2.636", "bader_charge_e": 0.1, "gap_on_a_mesh_that_misses_the_band_edges_eV": 0.98}}], "clean_fault_r2SCAN": {"energy_mJ_per_m2": 201, "expansion_along_the_normal_ang": 0.016, "volume_for_each_site_ang3": 28.86}, "perfect_crystal_r2SCAN": {"space_group": "F-43m (216)", "unstrained_cell_to_which_the_indices_refer": {"a_ang": 6.133, "b_ang": 6.133, "c_ang": 6.133, "alpha": 90.0, "beta": 90.0, "gamma": 90.0}, "bulk_modulus_at_fixed_shape_and_sites_GPa": 54, "unstrained_gap_on_its_own_denser_mesh_eV": 0.44}, "structures_r2SCAN": {"about": "The atoms are those nearest the guest, in Å from it, with z along the fault's normal.", "cell_ang": [[8.673, -6.133, 0.0], [8.673, 6.133, 0.0], [0.0, 0.0, 34.724]], "at_a_height_of_-2.24_ang": ["Cu 0.000 0.000 0.000", "Ga -2.212 0.889 -1.072", "Ga 2.213 0.889 -1.072", "Ga 0.000 -2.303 1.256", "Sb -2.257 -0.734 1.123", "Sb 2.258 -0.734 1.123", "Sb 0.001 2.479 -1.019", "Sb 0.000 -3.698 -1.027", "Ga 0.000 -2.203 -3.219", "Sb -2.168 -0.667 -3.217", "Sb 2.168 -0.668 -3.217", "Ga 0.000 2.433 3.248", "Ga 0.000 3.857 1.283", "Sb 2.166 0.883 3.453", "Sb -2.166 0.882 3.453"], "at_the_reference": ["Cu 0.000 0.000 0.000", "Ga -1.136 -2.315 -0.006", "Ga 1.064 0.817 -2.218", "Ga 1.066 0.816 2.217", "Sb 1.053 2.415 0.001", "Sb -1.178 -0.752 2.235", "Sb -1.178 -0.751 -2.244", "Ga 3.207 -2.259 -0.006", "Sb 3.215 -0.741 2.172", "Sb 1.052 -3.812 -0.003", "Sb 3.215 -0.740 -2.184", "Sb -3.302 2.329 -0.002", "Ga -3.328 0.824 2.181", "Ga -1.163 3.896 -0.005", "Ga -3.328 0.826 -2.186"]}, "run_times": ["r²SCAN relaxation of the perfect crystal, in VASP (2 atoms): 129 s on 16 vCPUs (AMD EPYC).", "a search of a boundary's structures on the learned potential PET-MAD (32 atoms): 47 s on 16 vCPUs (AMD EPYC).", "r²SCAN relaxation of a fault, with single points of it and of the perfect crystal, in VASP (32 atoms): 2,581 s on 32 vCPUs (AMD EPYC).", "a search of a guest's sites and forms on the learned potential PET-MAD (128 atoms): 158 s on 16 vCPUs (AMD EPYC).", "r²SCAN runs of the wide cell without a guest, in VASP, 2 runs (128 atoms): 548 to 2,312 s each on 32 vCPUs (AMD EPYC).", "r²SCAN relaxation and single point of a guest at one site, in VASP, 24 runs (129 atoms): 1,047 to 10,544 s each on 32 vCPUs (AMD EPYC, Intel Xeon).", "HSE06 single points on r²SCAN's structures, in VASP, 2 runs (129 atoms): 921 to 1,127 s each on 32 vCPUs (AMD EPYC).", "PBEsol search for the perfect crystal's volume, in VASP (2 atoms): 32 s on 16 vCPUs (AMD EPYC).", "PBEsol single points on r²SCAN's structures, in VASP, 2 runs (129 atoms): 167 to 207 s each on 32 vCPUs (AMD EPYC, Intel Xeon)."]}